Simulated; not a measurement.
{"material": "P4/mbm Ta₃B₂(110) on Pnma YScO₃(100)", "family": "metals on semiconductors and insulators", "design": {"substrate": "YScO3", "film": "Ta3B2", "fit": 1}, "method": "One abrupt interface between two stoichiometric slabs in vacuum, at 0 K, with the film strained to the substrate. Indices are on the axes of each space group's standard setting. Each crystal was relaxed beforehand in r²SCAN+rVV10 in VASP. The learned potential PET-MAD ranked its faces and endings, and with D3 chose the arrangement, and but for magnetic metals and some other magnets set the film's thinning and inner displacements and each slab's far face, which DFT holds as they are. r²SCAN+rVV10 in our DFT code (PAW, 480 eV, dipole correction) relaxed up to 6 Å on each side of the interface, and the same atoms of each slab alone, for up to three pairs of endings. The values are those of the pair with the highest work of separation less the cost of its two cuts, which is the potential's less what the bare slabs gain in DFT. Band edges are those of the unstrained bulk crystals in HSE06, plus any spin–orbit shift from r²SCAN in VASP, lined up by the atoms' potentials in each slab's middle, and followed to the interface along any field there.", "check_against_measurements": {"summary": "The barriers were compared with published measurements on 249 pairs, whatever face was measured and with a pair's two barriers related by its measured gap, and were 0.45 eV off for electrons and 0.53 for holes (root mean square), with the largest misses on wide gaps. Their differences between two substrates under one metal beat predicting none, though for electrons only narrowly without the gaps of over 5 eV, but those between two metals on one substrate didn't: they were 0.44 eV off against 0.38, though 70% of those measured at 0.2 eV or more had the right sign. The works were compared with those of 62 pairs, mostly from liquid drops on ceramics or glass and then raised by 28% (the median by which the solid metals' calculated surface energies exceed their liquids' measured surface tensions), and were 0.76 J/m² too high on average, most of all on nitrides, SiC and diamond, and their differences were worse than predicting none (1.04 against 0.54 J/m²). The dipole is unchecked. Where two metals' barriers were calculated to differ by 0.65 eV or more, the measured difference was typically a third of that, so a ranking of metals is the calculation's, and may not hold in real contacts. The 25 electron barriers that were calculated at 0.6 eV or less, with 1.5 eV or more for holes, were 0.5 eV too low on average. About a fifth of the library was added after this comparison: most of its magnets, ordered alloys and semimetals, every crystal of over 24 atoms, and those with Pr, Nd or a noble gas. Eleven electron barriers with those metals, seven of them Cr's, were then 0.77 eV off, or 0.43 without Cr on BN, which was 2.2 eV too low. Three more were stopped unfinished.", "properties": {"electron barrier": {"bar": "missed, with an error in a change of substrate of 0.63 eV, against a bar of 0.40 and 1.31 for predicting no change", "least_change_taken_as_resolved": "0.65 eV"}, "hole barrier": {"bar": "missed, with an error in a change of substrate of 0.80 eV, against a bar of 0.40 and 1.71 for predicting no change", "least_change_taken_as_resolved": "0.8 eV"}}, "failed": {"a barrier's change between two metals on one substrate": "an error of 0.44 eV, against a bar of 0.40 and 0.38 for predicting no change", "work of separation": "an error in a change of 1.04 J/m², against a bar of 0.45 and 0.54 for predicting no change"}}, "known_limit": "Against measurements of liquid metals on crystals with a gap, this method's works of separation did worse than predicting no change. They are those of ideal, clean faces, and can be many times the measured ones, above all on diamond, SiC and nitrides.", "warnings": ["Nothing tests how far the two crystals would react in time, or whether this interface could be grown. Other faces, endings or oxygen contents can give very different values."], "substrate": {"formula": "YScO3", "space_group": "Pnma", "lattice_lengths_A": [5.715, 7.888, 5.417], "face": "(100)", "cells_in_the_ending": 1, "outer_planes_before_relaxing": "O₂, YO at 0.8 Å, Sc₂ at 1.1 Å, YO at 1.4 Å", "on_the_relaxed_bare_face": "each element's outermost atom lies at a depth of 0.0 Å for O, 0.7 Å for Y and 0.9 Å for Sc", "hse06_gap_eV": 6.3, "r2scan_rvv10_gap_without_spin_orbit_coupling_eV": 5.03, "spin_orbit_coupling_included": true, "bare_ionisation_energy_eV": 7.09, "bare_electron_affinity_eV": 0.79}, "film": {"formula": "Ta3B2", "space_group": "P4/mbm", "lattice_lengths_A": [6.169, 6.169, 3.28], "face": "(110)", "cells_in_the_ending": 1, "outer_planes_before_relaxing": "Ta, Ta₂ at 0.6 Å, Ta at 1.3 Å, B at 1.9 Å", "on_the_relaxed_bare_face": "each element's outermost atom lies at a depth of 0.0 Å for Ta and 1.7 Å for B", "note": "The lattice lengths are the unstrained crystal's, and the bare levels the strained film's.", "bare_work_function_eV": 4.9}, "fit": "3 cells of Ta₃B₂(110) on 2 of YScO₃(100), with [001] along [01-1], in 85.5 Å² and 230 atoms; the film is strained by +2.7% and −3.1% in the plane and +0.2% along its normal", "values": {"electron_barrier_eV": 2.03, "hole_barrier_eV": 4.28, "work_of_separation_J_per_m2": 2.23, "shortest_distance_across_A": 2.09, "interface_dipole_eV": 2.08}, "standard_errors": {}, "definitions": {"electron_barrier_eV": "The substrate's conduction edge less the Fermi level.", "hole_barrier_eV": "The Fermi level less the substrate's valence edge.", "work_of_separation_J_per_m2": "The energy to part the interface into two relaxed slabs, with the film still strained.", "shortest_distance_across_A": "The shortest distance between an atom of the substrate and one of the film.", "interface_dipole_eV": "How far joining raises the film's levels against the substrate's, from where a common vacuum level puts them."}, "search": ["the learned potential PET-MAD, with D3's dispersion, relaxed 32 placings of 3 pairs of endings, and has a work of separation of 2.61 J/m² for this one", "YScO₃ ends, before relaxing and in one cell of its face, in O₂, YO at 0.8 Å, Sc₂ at 1.1 Å, YO at 1.4 Å", "Ta₃B₂ ends, before relaxing and in one cell of its face, in Ta, Ta₂ at 0.6 Å, Ta at 1.3 Å, B at 1.9 Å"], "other_endings": ["in the same DFT with Ta₃B₂ ending in Ta, Ta at 0.6 Å, B at 1.2 Å, Ta₂B₂ at 2.2 Å (the cut goes through a plane of Ta₂, and leaves it partly filled, with Ta), which ranks 0.50 J/m² behind: electron barrier 1.87 eV, hole barrier 4.43 eV, dipole +1.23 eV and work of separation 1.90 J/m², with a bare work function of 3.89 eV for Ta₃B₂ and Ta–O nearest across (its joined cell's furthest atom, of O, moved 0.76 Å)", "in the same DFT with Ta₃B₂ ending in B, Ta₂B₂ at 0.9 Å, B at 1.9 Å, Ta at 2.5 Å, which ranks 0.51 J/m² behind: electron barrier 2.68 eV, hole barrier 3.62 eV, dipole +1.61 eV and work of separation 1.72 J/m², with a bare work function of 5.08 eV for Ta₃B₂ and B–O nearest across (its joined cell's furthest atom, of O, moved 0.76 Å)"], "bonding": "shortest distance across 2.09 Å (Ta–O, the film's atom first); contacts within 1.17 times their covalent radii and 0.7 Å of both atoms' shortest: Ta–O 11.7 per nm² at 2.09–2.56 Å, Ta–Sc 3.5 per nm² at 2.89–3.24 Å, Ta–Y 2.3 per nm² at 3.13–3.94 Å", "structure": {"cell_A": [[5.417, 7.888, 0.0], [-5.417, 7.888, 0.0], [0.0, 0.0, 46.08]], "symbols": "O O Y O Sc Sc O Y O O O O Y O Sc Sc O Y O O O O Y O Sc Sc O Y O O O O Y O Sc Sc O Y O O O O Y O Sc Sc O Y O O O O Y O Sc Sc O Y O O O O Y O Sc Sc O Y O O O O Y O Sc Sc O Y O O O O Y O Sc Sc O Y O O O O Y O Sc Sc O Y O O O O Y O Sc Sc O Y O O O O Y O Sc Sc O Y O O O O Y O Sc Sc O Y O O O O Y O Sc Sc O Y O O B Ta Ta B B B Ta Ta Ta Ta B Ta Ta B B B Ta Ta Ta Ta B Ta Ta B B B Ta Ta Ta Ta B Ta Ta B B B Ta Ta Ta Ta B Ta Ta B B B Ta Ta Ta Ta B Ta Ta B B B Ta Ta Ta Ta B Ta Ta B B B Ta Ta Ta Ta B Ta Ta B B B Ta Ta Ta Ta B Ta Ta B B B Ta Ta Ta Ta", "substrate_atoms": 140, "positions_from_the_learned_potential_A": [[-1.98, 11.7, 6.83], [-1.98, 8.03, 6.83], [2.8, 5.92, 7.51], [0.57, 1.97, 7.28], [5.25, 8.0, 7.69], [-0.17, 3.83, 7.69], [-0.51, 13.81, 7.84], [-2.76, 9.86, 7.84], [1.57, 4.49, 8.79], [1.57, 7.35, 8.79], [-1.02, 11.32, 9.44], [-1.02, 8.39, 9.44], [0.15, 5.92, 10.1], [-3.43, 9.86, 10.11], [-2.74, 7.91, 10.47], [2.67, 3.92, 10.47], [3.39, 5.92, 10.72], [-0.11, 9.86, 10.86], [1.04, 4.48, 11.62], [1.05, 7.35, 11.62], [-1.68, 11.3, 12.23], [-1.68, 8.42, 12.23], [2.61, 5.92, 12.97], [0.7, 1.97, 13.01], [0.0, 0.0, 13.33], [-0.0, 3.94, 13.33], [-0.7, 13.8, 13.66], [-2.61, 9.86, 13.7], [1.68, 4.48, 14.43], [1.68, 7.36, 14.43], [-1.03, 11.3, 15.09], [-1.03, 8.42, 15.09], [0.1, 5.92, 15.82], [-3.41, 9.86, 15.86], [-2.71, 7.89, 16.19], [-2.71, 11.83, 16.19], [3.41, 5.92, 16.51], [-0.1, 9.86, 16.55], [1.03, 4.48, 17.29], [1.03, 7.36, 17.29], [-1.68, 11.3, 17.94], [-1.68, 8.42, 17.94], [2.61, 5.92, 18.68], [0.7, 1.97, 18.72], [0.0, 0.0, 19.05], [-0.0, 3.94, 19.05], [-0.7, 13.8, 19.37], [-2.61, 9.86, 19.41], [1.68, 4.48, 20.15], [1.68, 7.36, 20.15], [-1.06, 11.3, 20.74], [-1.08, 8.44, 20.74], [0.16, 5.86, 21.53], [-3.41, 9.84, 21.75], [-2.7, 7.84, 21.83], [2.72, 4.0, 21.89], [3.45, 5.91, 22.37], [-0.09, 9.85, 22.12], [1.06, 4.43, 23.08], [1.05, 7.32, 23.01], [-1.54, 11.19, 23.42], [-1.6, 8.25, 23.53], [2.31, 6.0, 24.55], [0.43, 1.9, 24.5], [-0.04, 15.66, 24.8], [0.07, 3.81, 25.12], [-0.96, 13.86, 25.3], [-2.82, 9.78, 24.55], [2.16, 3.92, 25.51], [1.75, 7.95, 25.67], [-1.98, 3.81, 6.83], [3.43, 8.03, 6.83], [-2.62, 5.92, 7.51], [0.57, 9.86, 7.28], [-0.17, 8.0, 7.69], [-0.17, 11.72, 7.69], [-0.51, 5.92, 7.84], [2.65, 9.86, 7.84], [1.57, 12.38, 8.79], [-3.84, 7.35, 8.79], [-1.02, 3.44, 9.44], [4.4, 8.39, 9.44], [0.15, 13.81, 10.1], [1.99, 9.86, 10.11], [2.67, 7.91, 10.47], [2.67, 11.81, 10.47], [-2.03, 5.92, 10.72], [-0.11, 1.97, 10.86], [1.04, 12.37, 11.62], [-4.37, 7.35, 11.62], [-1.68, 3.41, 12.23], [3.73, 8.42, 12.23], [-2.81, 5.92, 12.97], [0.7, 9.86, 13.01], [-0.0, 7.89, 13.33], [-0.0, 11.83, 13.33], [-0.7, 5.92, 13.66], [2.81, 9.86, 13.7], [1.68, 12.36, 14.43], [-3.73, 7.36, 14.43], [-1.03, 3.41, 15.09], [4.39, 8.42, 15.09], [0.1, 13.8, 15.82], [2.01, 9.86, 15.86], [2.71, 7.89, 16.19], [2.71, 11.83, 16.19], [-2.01, 5.92, 16.51], [-0.1, 1.97, 16.55], [1.03, 12.36, 17.29], [-4.39, 7.36, 17.29], [-1.68, 3.41, 17.94], [3.73, 8.42, 17.94], [-2.81, 5.92, 18.68], [0.7, 9.86, 18.72], [-0.0, 7.89, 19.05], [-0.0, 11.83, 19.05], [-0.7, 5.92, 19.37], [2.81, 9.86, 19.41], [1.68, 12.36, 20.15], [-3.73, 7.36, 20.15], [-1.02, 3.43, 20.82], [4.45, 8.36, 20.86], [0.1, 13.88, 21.52], [2.1, 9.87, 21.63], [2.74, 7.84, 21.92], [-2.7, 3.98, 21.85], [-1.95, 5.9, 22.17], [-0.15, 2.02, 22.3], [1.1, 12.51, 23.02], [-4.3, 7.32, 23.13], [-1.65, 3.64, 23.77], [3.78, 8.41, 23.66], [-2.55, 5.82, 24.3], [0.6, 9.99, 24.24], [-0.03, 8.04, 24.75], [-0.14, 12.01, 24.54], [-0.31, 5.89, 25.29], [2.64, 9.9, 24.89], [1.68, 12.15, 25.82], [-3.42, 7.71, 25.8], [-0.74, 9.95, 39.25], [-0.38, 7.73, 38.62], [-2.92, 9.53, 38.62], [2.06, 7.89, 38.42], [3.67, 6.74, 38.43], [-0.75, 9.94, 37.52], [1.96, 6.0, 37.08], [-2.54, 11.25, 36.39], [1.04, 8.65, 36.39], [-1.65, 8.63, 35.74], [2.86, 7.32, 35.15], [3.24, 5.07, 34.2], [0.68, 6.93, 34.2], [-1.53, 10.51, 34.2], [0.04, 9.38, 34.2], [2.86, 7.32, 33.25], [-1.65, 8.63, 32.65], [1.06, 8.63, 32.02], [-2.55, 11.26, 32.02], [1.96, 6.0, 31.41], [-0.75, 9.94, 30.79], [-0.36, 7.69, 29.85], [-2.94, 9.56, 29.84], [2.07, 7.91, 29.83], [3.68, 6.74, 29.83], [-0.74, 9.92, 28.95], [1.97, 6.0, 28.45], [-2.62, 11.35, 27.35], [1.13, 8.53, 27.51], [-1.68, 8.64, 27.25], [-2.55, 7.32, 39.25], [-2.19, 5.1, 38.62], [-4.72, 6.9, 38.62], [0.25, 5.26, 38.42], [1.86, 4.11, 38.43], [-2.55, 7.31, 37.52], [0.15, 3.37, 37.08], [-4.34, 8.62, 36.39], [-0.76, 6.02, 36.39], [-3.46, 6.0, 35.74], [1.06, 4.69, 35.15], [1.44, 2.44, 34.2], [-1.13, 4.3, 34.2], [-3.34, 7.88, 34.2], [-1.77, 6.75, 34.2], [1.06, 4.69, 33.25], [-3.46, 6.0, 32.65], [-0.75, 6.0, 32.02], [-4.36, 8.63, 32.02], [0.16, 3.38, 31.4], [-2.56, 7.32, 30.79], [-2.17, 5.07, 29.85], [-4.75, 6.93, 29.83], [0.24, 5.28, 29.84], [1.87, 4.09, 29.83], [-2.55, 7.31, 28.94], [0.14, 3.39, 28.4], [-4.36, 8.66, 27.61], [-0.69, 5.99, 27.37], [-3.5, 6.03, 27.25], [1.06, 12.58, 39.25], [1.42, 10.36, 38.62], [-1.11, 12.16, 38.62], [-1.55, 2.63, 38.42], [0.06, 1.48, 38.43], [1.06, 12.57, 37.52], [3.76, 8.63, 37.08], [-0.73, 13.88, 36.39], [2.85, 11.28, 36.39], [0.16, 11.26, 35.74], [-0.75, 2.06, 35.15], [5.05, 7.7, 34.2], [2.48, 9.56, 34.2], [0.27, 13.14, 34.2], [1.84, 12.01, 34.2], [-0.75, 2.06, 33.25], [0.16, 11.26, 32.65], [2.86, 11.26, 32.02], [-0.75, 13.89, 32.02], [3.77, 8.63, 31.4], [1.05, 12.57, 30.79], [1.45, 10.33, 29.85], [-1.14, 12.18, 29.84], [-1.55, 2.64, 29.84], [0.06, 1.48, 29.84], [1.04, 12.58, 28.94], [3.81, 8.66, 28.35], [-0.83, 13.86, 27.43], [2.92, 11.33, 27.62], [0.24, 11.17, 27.27]], "relaxed_positions_A": [[-1.98, 11.7, 6.83], [-1.98, 8.03, 6.83], [2.8, 5.92, 7.51], [0.57, 1.97, 7.28], [5.25, 8.0, 7.69], [-0.17, 3.83, 7.69], [-0.51, 13.81, 7.84], [-2.76, 9.86, 7.84], [1.57, 4.49, 8.79], [1.57, 7.35, 8.79], [-1.02, 11.32, 9.44], [-1.02, 8.39, 9.44], [0.15, 5.92, 10.1], [-3.43, 9.86, 10.11], [-2.74, 7.91, 10.47], [2.67, 3.92, 10.47], [3.39, 5.92, 10.72], [-0.11, 9.86, 10.86], [1.04, 4.48, 11.62], [1.05, 7.35, 11.62], [-1.68, 11.3, 12.23], [-1.68, 8.42, 12.23], [2.61, 5.92, 12.97], [0.7, 1.97, 13.01], [0.0, 0.0, 13.33], [0.0, 3.94, 13.33], [-0.7, 13.8, 13.66], [-2.61, 9.86, 13.7], [1.68, 4.48, 14.43], [1.68, 7.36, 14.43], [-1.03, 11.3, 15.09], [-1.03, 8.42, 15.09], [0.1, 5.92, 15.82], [-3.41, 9.86, 15.86], [-2.71, 7.89, 16.19], [-2.71, 11.83, 16.19], [3.41, 5.92, 16.51], [-0.1, 9.86, 16.55], [1.03, 4.48, 17.29], [1.03, 7.36, 17.29], [-1.68, 11.3, 17.94], [-1.68, 8.42, 17.94], [2.61, 5.92, 18.68], [0.7, 1.97, 18.72], [0.0, 0.0, 19.05], [0.0, 3.94, 19.05], [-0.7, 13.8, 19.37], [-2.61, 9.86, 19.41], [1.68, 4.48, 20.15], [1.68, 7.36, 20.15], [-1.06, 11.29, 20.72], [-1.09, 8.44, 20.72], [0.16, 5.86, 21.55], [-3.4, 9.85, 21.69], [-2.7, 7.85, 21.86], [2.73, 3.99, 21.91], [3.44, 5.92, 22.35], [-0.11, 9.83, 22.15], [1.05, 4.41, 23.04], [1.05, 7.34, 23.0], [-1.52, 11.18, 23.42], [-1.59, 8.27, 23.53], [2.32, 5.99, 24.55], [0.45, 1.9, 24.51], [-0.01, 15.65, 24.76], [0.12, 3.8, 25.21], [-0.92, 13.87, 25.28], [-2.8, 9.79, 24.61], [2.18, 3.96, 25.5], [1.79, 7.92, 25.67], [-1.98, 3.81, 6.83], [3.43, 8.03, 6.83], [-2.62, 5.92, 7.51], [0.57, 9.86, 7.28], [-0.17, 8.0, 7.69], [-0.17, 11.72, 7.69], [-0.51, 5.92, 7.84], [2.65, 9.86, 7.84], [1.57, 12.38, 8.79], [-3.84, 7.35, 8.79], [-1.02, 3.44, 9.44], [4.4, 8.39, 9.44], [0.15, 13.81, 10.1], [1.99, 9.86, 10.11], [2.67, 7.91, 10.47], [2.67, 11.81, 10.47], [-2.03, 5.92, 10.72], [-0.11, 1.97, 10.86], [1.04, 12.37, 11.62], [-4.37, 7.35, 11.62], [-1.68, 3.41, 12.23], [3.73, 8.42, 12.23], [-2.81, 5.92, 12.97], [0.7, 9.86, 13.01], [0.0, 7.89, 13.33], [0.0, 11.83, 13.33], [-0.7, 5.92, 13.66], [2.81, 9.86, 13.7], [1.68, 12.36, 14.43], [-3.73, 7.36, 14.43], [-1.03, 3.41, 15.09], [4.39, 8.42, 15.09], [0.1, 13.8, 15.82], [2.01, 9.86, 15.86], [2.71, 7.89, 16.19], [2.71, 11.83, 16.19], [-2.01, 5.92, 16.51], [-0.1, 1.97, 16.55], [1.03, 12.36, 17.29], [-4.39, 7.36, 17.29], [-1.68, 3.41, 17.94], [3.73, 8.42, 17.94], [-2.81, 5.92, 18.68], [0.7, 9.86, 18.72], [0.0, 7.89, 19.05], [0.0, 11.83, 19.05], [-0.7, 5.92, 19.37], [2.81, 9.86, 19.41], [1.68, 12.36, 20.15], [-3.73, 7.36, 20.15], [-1.02, 3.43, 20.81], [4.43, 8.39, 20.82], [0.1, 13.88, 21.53], [2.08, 9.88, 21.61], [2.74, 7.87, 21.93], [-2.7, 3.97, 21.88], [-1.95, 5.91, 22.18], [-0.12, 2.04, 22.32], [1.1, 12.53, 23.02], [-4.37, 7.4, 23.04], [-1.66, 3.64, 23.77], [3.79, 8.44, 23.63], [-2.48, 5.77, 24.36], [0.66, 9.99, 24.24], [-0.0, 8.03, 24.77], [-0.11, 12.0, 24.57], [-0.27, 5.89, 25.26], [2.67, 9.89, 24.93], [1.67, 12.16, 25.84], [-3.47, 7.63, 25.75], [-0.75, 9.94, 39.29], [-0.39, 7.72, 38.66], [-2.92, 9.52, 38.66], [2.05, 7.88, 38.46], [3.66, 6.73, 38.46], [-0.75, 9.93, 37.56], [1.95, 5.99, 37.12], [-2.54, 11.24, 36.43], [1.04, 8.64, 36.43], [-1.66, 8.62, 35.78], [2.86, 7.31, 35.19], [3.24, 5.06, 34.24], [0.67, 6.92, 34.24], [-1.54, 10.5, 34.24], [0.03, 9.37, 34.24], [2.86, 7.31, 33.29], [-1.66, 8.62, 32.69], [1.05, 8.62, 32.05], [-2.56, 11.25, 32.05], [1.96, 5.99, 31.42], [-0.76, 9.93, 30.83], [-0.37, 7.68, 29.87], [-2.95, 9.55, 29.87], [2.06, 7.91, 29.85], [3.68, 6.72, 29.85], [-0.76, 9.92, 28.99], [1.97, 5.99, 28.47], [-2.63, 11.33, 27.44], [1.12, 8.53, 27.57], [-1.69, 8.64, 27.29], [-2.56, 7.31, 39.29], [-2.2, 5.09, 38.66], [-4.73, 6.89, 38.66], [0.24, 5.25, 38.46], [1.85, 4.1, 38.46], [-2.56, 7.3, 37.56], [0.15, 3.36, 37.12], [-4.35, 8.61, 36.43], [-0.77, 6.01, 36.43], [-3.46, 5.99, 35.78], [1.05, 4.68, 35.19], [1.43, 2.43, 34.24], [-1.14, 4.29, 34.24], [-3.35, 7.87, 34.24], [-1.78, 6.74, 34.24], [1.05, 4.68, 33.29], [-3.46, 5.99, 32.69], [-0.76, 5.99, 32.05], [-4.36, 8.62, 32.05], [0.15, 3.36, 31.43], [-2.57, 7.31, 30.82], [-2.18, 5.07, 29.87], [-4.75, 6.92, 29.86], [0.24, 5.27, 29.86], [1.86, 4.08, 29.84], [-2.56, 7.28, 28.97], [0.13, 3.38, 28.43], [-4.39, 8.66, 27.62], [-0.71, 5.98, 27.43], [-3.5, 6.01, 27.26], [1.05, 12.57, 39.29], [1.41, 10.35, 38.66], [-1.12, 12.15, 38.66], [-1.56, 2.62, 38.46], [0.05, 1.47, 38.46], [1.05, 12.56, 37.56], [3.76, 8.62, 37.12], [-0.74, 13.87, 36.43], [2.84, 11.27, 36.43], [0.15, 11.25, 35.78], [-0.76, 2.05, 35.19], [5.04, 7.69, 34.24], [2.48, 9.55, 34.24], [0.27, 13.13, 34.24], [1.84, 12.0, 34.24], [-0.75, 2.05, 33.29], [0.15, 11.25, 32.69], [2.86, 11.25, 32.05], [-0.75, 13.88, 32.04], [3.76, 8.62, 31.42], [1.05, 12.57, 30.82], [1.44, 10.32, 29.89], [-1.14, 12.18, 29.86], [-1.56, 2.63, 29.87], [0.05, 1.46, 29.85], [1.04, 12.57, 28.97], [3.8, 8.63, 28.41], [-0.82, 13.87, 27.45], [2.9, 11.29, 27.67], [0.21, 11.15, 27.31]], "largest_force_eV_per_A": 0.039}, "run_times": ["structure search with the learned potential PET-MAD and D3 (230 atoms): 528 s on 16 vCPUs (AMD EPYC).", "r²SCAN+rVV10 potentials and edges of a bulk crystal in our DFT code (20 atoms): 13 s on 16 vCPUs (AMD EPYC).", "HSE06 band edges of a bulk crystal in our DFT code (20 atoms): 14 s on 60 vCPUs (AMD EPYC).", "r²SCAN+rVV10 relaxation of a slab in our DFT code, 7 runs (90 to 230 atoms): 100 to 1,152 s each on 16 vCPUs (Intel Xeon).", "r²SCAN+rVV10 single point of a slab in our DFT code, 3 runs (230 atoms): 336 to 616 s each on 60 vCPUs (Intel Xeon).", "r²SCAN+rVV10 single point of a slab in our DFT code, 4 runs (90 to 140 atoms): 65 to 111 s each on 16 vCPUs (Intel Xeon)."]}